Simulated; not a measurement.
{"material": "I4/mmm TiAl₃(112) on Pnma LaBO₃(100)", "family": "metals on semiconductors and insulators", "design": {"substrate": "LaBO3", "film": "TiAl3", "fit": 1}, "method": "One abrupt interface between two stoichiometric slabs in vacuum, at 0 K, with the film strained to the substrate. Indices are on the axes of each space group's standard setting. Each crystal was relaxed beforehand in r²SCAN+rVV10 in VASP. The learned potential PET-MAD ranked its faces and endings, and with D3 chose the arrangement, and but for magnetic metals and some other magnets set the film's thinning and inner displacements and each slab's far face, which DFT holds as they are. r²SCAN+rVV10 in our DFT code (PAW, 480 eV, dipole correction) relaxed up to 6 Å on each side of the interface, and the same atoms of each slab alone, for up to three pairs of endings. The values are those of the pair with the highest work of separation less the cost of its two cuts, which is the potential's less what the bare slabs gain in DFT. Band edges are those of the unstrained bulk crystals in HSE06, plus any spin–orbit shift from r²SCAN in VASP, lined up by the atoms' potentials in each slab's middle, and followed to the interface along any field there.", "check_against_measurements": {"summary": "The barriers were compared with published measurements on 249 pairs, whatever face was measured and with a pair's two barriers related by its measured gap, and were 0.45 eV off for electrons and 0.53 for holes (root mean square), with the largest misses on wide gaps. Their differences between two substrates under one metal beat predicting none, though for electrons only narrowly without the gaps of over 5 eV, but those between two metals on one substrate didn't: they were 0.44 eV off against 0.38, though 70% of those measured at 0.2 eV or more had the right sign. The works were compared with those of 62 pairs, mostly from liquid drops on ceramics or glass and then raised by 28% (the median by which the solid metals' calculated surface energies exceed their liquids' measured surface tensions), and were 0.76 J/m² too high on average, most of all on nitrides, SiC and diamond, and their differences were worse than predicting none (1.04 against 0.54 J/m²). The dipole is unchecked. Where two metals' barriers were calculated to differ by 0.65 eV or more, the measured difference was typically a third of that, so a ranking of metals is the calculation's, and may not hold in real contacts. The 25 electron barriers that were calculated at 0.6 eV or less, with 1.5 eV or more for holes, were 0.5 eV too low on average. About a fifth of the library was added after this comparison: most of its magnets, ordered alloys and semimetals, every crystal of over 24 atoms, and those with Pr, Nd or a noble gas. Eleven electron barriers with those metals, seven of them Cr's, were then 0.77 eV off, or 0.43 without Cr on BN, which was 2.2 eV too low. Three more were stopped unfinished.", "properties": {"electron barrier": {"bar": "missed, with an error in a change of substrate of 0.63 eV, against a bar of 0.40 and 1.31 for predicting no change", "least_change_taken_as_resolved": "0.65 eV"}, "hole barrier": {"bar": "missed, with an error in a change of substrate of 0.80 eV, against a bar of 0.40 and 1.71 for predicting no change", "least_change_taken_as_resolved": "0.8 eV"}}, "failed": {"a barrier's change between two metals on one substrate": "an error of 0.44 eV, against a bar of 0.40 and 0.38 for predicting no change", "work of separation": "an error in a change of 1.04 J/m², against a bar of 0.45 and 0.54 for predicting no change"}}, "known_limit": "Against measurements of liquid metals on crystals with a gap, this method's works of separation did worse than predicting no change. They are those of ideal, clean faces, and can be many times the measured ones, above all on diamond, SiC and nitrides.", "warnings": ["Nothing tests how far the two crystals would react in time, or whether this interface could be grown. Other faces, endings or oxygen contents can give very different values."], "substrate": {"formula": "LaBO3", "space_group": "Pnma", "lattice_lengths_A": [5.806, 5.108, 8.235], "face": "(100)", "cells_in_the_ending": 1, "outer_planes_before_relaxing": "BO₃, La₂ at 1.0 Å, BO₃ at 1.9 Å, BO₃ at 2.9 Å", "on_the_relaxed_bare_face": "each element's outermost atom lies at a depth of 0.0 Å for B, 0.0 Å for O and 0.8 Å for La", "hse06_gap_eV": 6.73, "r2scan_rvv10_gap_without_spin_orbit_coupling_eV": 5.33, "spin_orbit_coupling_included": true, "bare_ionisation_energy_eV": 7.16, "bare_electron_affinity_eV": 0.43}, "film": {"formula": "TiAl3", "space_group": "I4/mmm", "lattice_lengths_A": [3.816, 3.816, 8.548], "face": "(112)", "cells_in_the_ending": 1, "outer_planes_before_relaxing": "TiAl₃, TiAl₃ at 2.3 Å", "on_the_relaxed_bare_face": "each element's outermost atom lies at a depth of 0.0 Å for Al and 0.2 Å for Ti", "note": "The lattice lengths are the unstrained crystal's, and the bare levels the strained film's.", "bare_work_function_eV": 4.19}, "fit": "3 cells of TiAl₃(112) on 2 of LaBO₃(100), with [11-1] along [010], in 84.1 Å² and 212 atoms; the film is strained by +1.8% and +1.1% in the plane and −0.2% along its normal", "values": {"electron_barrier_eV": 2.2, "hole_barrier_eV": 4.53, "work_of_separation_J_per_m2": 1.12, "shortest_distance_across_A": 1.95, "interface_dipole_eV": 1.56}, "standard_errors": {}, "definitions": {"electron_barrier_eV": "The substrate's conduction edge less the Fermi level.", "hole_barrier_eV": "The Fermi level less the substrate's valence edge.", "work_of_separation_J_per_m2": "The energy to part the interface into two relaxed slabs, with the film still strained.", "shortest_distance_across_A": "The shortest distance between an atom of the substrate and one of the film.", "interface_dipole_eV": "How far joining raises the film's levels against the substrate's, from where a common vacuum level puts them."}, "search": ["the learned potential PET-MAD, with D3's dispersion, relaxed 32 placings, and has a work of separation of 1.24 J/m² for this one", "LaBO₃ ends, before relaxing and in one cell of its face, in BO₃, La₂ at 1.0 Å, BO₃ at 1.9 Å, BO₃ at 2.9 Å", "TiAl₃ ends, before relaxing and in one cell of its face, in TiAl₃, TiAl₃ at 2.3 Å"], "other_endings": [], "bonding": "shortest distance across 1.95 Å (Al–O, the film's atom first); contacts within 1.17 times their covalent radii and 0.7 Å of both atoms' shortest: Al–O 2.4 per nm² at 1.95 Å, Ti–O 2.4 per nm² at 1.99 Å, Ti–B 1.2 per nm² at 2.69 Å, Al–La 7.1 per nm² at 3.61–3.75 Å, Ti–La 1.2 per nm² at 3.66 Å", "structure": {"cell_A": [[5.108, 0.0, 0.0], [0.0, 16.471, 0.0], [0.0, 0.0, 46.08]], "symbols": "B O O O La La O O O B B O O O La La O O O B B O O O La La O O O B B O O O La La O O O B B O O O La La O O O B B O O O La La O O O B B O O O La La O O O B B O O O La La O O O B B O O O La La O O O B B O O O La La O O O B B O O O La La O O O B B O O O La La O O O B B O O O La La O O O B B O O O La La O O O B Ti Al Al Al Ti Al Al Al Ti Al Al Al Ti Al Al Al Ti Al Al Al Ti Al Al Al Ti Al Al Al Ti Al Al Al Ti Al Al Al Ti Al Al Al Ti Al Al Al Ti Al Al Al Ti Al Al Al Ti Al Al Al Ti Al Al Al Ti Al Al Al Ti Al Al Al Ti Al Al Al", "substrate_atoms": 140, "positions_from_the_learned_potential_A": [[1.28, 2.05, 6.57], [0.1, 2.78, 6.69], [2.45, 2.78, 6.69], [1.28, 0.69, 6.6], [1.28, 4.7, 7.56], [3.83, 0.89, 7.4], [3.83, 4.76, 8.37], [5.02, 6.81, 8.3], [2.64, 6.81, 8.3], [3.83, 6.14, 8.36], [1.28, 2.14, 9.4], [0.09, 1.47, 9.42], [2.47, 1.47, 9.43], [1.28, 3.52, 9.53], [1.28, 7.56, 10.23], [3.83, 3.44, 10.41], [3.83, 7.64, 11.21], [5.02, 5.58, 11.27], [2.65, 5.58, 11.27], [3.83, 6.28, 11.29], [1.28, 1.97, 12.28], [0.09, 2.66, 12.3], [2.46, 2.66, 12.3], [1.28, 0.6, 12.36], [1.28, 4.81, 13.2], [3.83, 0.7, 13.28], [3.83, 4.72, 14.12], [5.02, 6.78, 14.18], [2.64, 6.78, 14.18], [3.83, 6.08, 14.2], [1.28, 2.15, 15.18], [0.09, 1.45, 15.2], [2.46, 1.45, 15.2], [1.28, 3.52, 15.26], [1.28, 7.54, 16.1], [3.83, 3.42, 16.18], [3.83, 7.64, 17.02], [5.02, 5.57, 17.08], [2.64, 5.57, 17.08], [3.83, 6.27, 17.11], [1.28, 1.97, 18.08], [0.09, 2.66, 18.11], [2.46, 2.66, 18.11], [1.28, 0.6, 18.17], [1.28, 4.81, 19.01], [3.83, 0.7, 19.09], [3.83, 4.72, 19.92], [5.02, 6.78, 19.99], [2.64, 6.78, 19.99], [3.83, 6.08, 20.01], [1.27, 2.15, 21.02], [0.08, 1.46, 21.05], [2.45, 1.44, 21.05], [1.29, 3.51, 21.11], [1.29, 7.54, 21.88], [3.8, 3.42, 21.95], [3.88, 7.65, 22.76], [5.03, 5.54, 22.78], [2.68, 5.61, 23.04], [3.87, 6.28, 22.92], [1.19, 1.98, 23.95], [5.11, 2.67, 23.96], [2.38, 2.7, 23.97], [1.22, 0.62, 24.02], [1.2, 4.8, 24.77], [3.7, 0.7, 24.83], [4.27, 4.65, 26.16], [4.75, 6.77, 25.27], [2.58, 6.35, 26.18], [3.88, 5.97, 25.92], [1.28, 10.28, 6.57], [0.1, 11.01, 6.69], [2.45, 11.01, 6.69], [1.28, 8.93, 6.6], [1.28, 12.94, 7.56], [3.83, 9.13, 7.4], [3.83, 12.99, 8.37], [5.02, 15.04, 8.3], [2.64, 15.05, 8.3], [3.83, 14.37, 8.36], [1.28, 10.38, 9.4], [0.09, 9.7, 9.42], [2.47, 9.7, 9.43], [1.28, 11.76, 9.53], [1.28, 15.79, 10.23], [3.83, 11.67, 10.41], [3.83, 15.88, 11.21], [5.02, 13.82, 11.27], [2.65, 13.82, 11.27], [3.83, 14.52, 11.29], [1.28, 10.2, 12.28], [0.09, 10.9, 12.3], [2.46, 10.9, 12.3], [1.28, 8.83, 12.36], [1.28, 13.05, 13.2], [3.83, 8.93, 13.28], [3.83, 12.95, 14.12], [5.02, 15.02, 14.18], [2.64, 15.02, 14.18], [3.83, 14.32, 14.2], [1.28, 10.39, 15.18], [0.09, 9.69, 15.2], [2.46, 9.69, 15.2], [1.28, 11.75, 15.26], [1.28, 15.77, 16.1], [3.83, 11.66, 16.18], [3.83, 15.87, 17.02], [5.02, 13.81, 17.08], [2.64, 13.81, 17.08], [3.83, 14.5, 17.11], [1.28, 10.2, 18.08], [0.09, 10.9, 18.11], [2.46, 10.9, 18.11], [1.28, 8.83, 18.17], [1.28, 13.05, 19.01], [3.83, 8.93, 19.09], [3.83, 12.95, 19.92], [5.02, 15.02, 19.99], [2.64, 15.02, 19.99], [3.83, 14.32, 20.01], [1.28, 10.39, 21.02], [0.11, 9.67, 21.03], [2.48, 9.7, 21.05], [1.26, 11.75, 21.11], [1.27, 15.76, 21.9], [3.85, 11.65, 21.95], [3.78, 15.85, 22.8], [5.01, 13.83, 23.07], [2.67, 13.73, 22.74], [3.8, 14.49, 22.93], [1.31, 10.16, 23.97], [0.1, 10.81, 23.96], [2.48, 10.91, 23.99], [1.38, 8.8, 24.06], [1.38, 12.98, 24.78], [3.86, 8.91, 24.81], [4.24, 13.09, 25.93], [4.84, 15.4, 26.12], [2.75, 14.85, 25.23], [3.89, 14.43, 25.82], [2.49, 7.38, 39.41], [2.27, 10.12, 39.51], [4.98, 8.71, 39.46], [4.98, 6.05, 39.46], [3.92, 10.12, 37.24], [3.95, 7.37, 37.16], [1.38, 6.01, 37.2], [1.38, 8.74, 37.2], [0.29, 7.37, 34.93], [0.29, 10.12, 34.93], [2.84, 8.75, 34.93], [2.84, 6.0, 34.93], [1.75, 10.12, 32.65], [1.75, 7.37, 32.65], [4.3, 6.0, 32.65], [4.3, 8.75, 32.65], [3.21, 7.36, 30.32], [3.18, 10.12, 30.43], [0.66, 8.76, 30.41], [0.66, 5.98, 30.39], [4.63, 10.08, 28.23], [4.93, 7.42, 28.17], [2.14, 5.98, 28.01], [2.19, 8.83, 28.12], [2.49, 1.89, 39.41], [2.27, 4.63, 39.51], [4.98, 3.22, 39.46], [4.98, 0.56, 39.46], [3.92, 4.63, 37.24], [3.95, 1.88, 37.16], [1.38, 0.52, 37.2], [1.38, 3.25, 37.2], [0.29, 1.88, 34.93], [0.29, 4.63, 34.93], [2.84, 3.26, 34.93], [2.84, 0.51, 34.93], [1.75, 4.63, 32.65], [1.75, 1.88, 32.65], [4.3, 0.51, 32.65], [4.3, 3.26, 32.65], [3.21, 1.89, 30.39], [3.2, 4.62, 30.4], [0.66, 3.24, 30.4], [0.68, 0.5, 30.39], [4.66, 4.55, 28.09], [4.78, 1.83, 28.14], [2.21, 0.5, 28.16], [2.08, 3.25, 28.15], [2.49, 12.87, 39.41], [2.27, 15.61, 39.51], [4.98, 14.2, 39.46], [4.98, 11.54, 39.46], [3.92, 15.61, 37.24], [3.95, 12.86, 37.16], [1.38, 11.5, 37.2], [1.38, 14.23, 37.2], [0.29, 12.86, 34.93], [0.29, 15.61, 34.93], [2.84, 14.24, 34.93], [2.84, 11.49, 34.93], [1.75, 15.61, 32.65], [1.75, 12.86, 32.65], [4.3, 11.49, 32.65], [4.3, 14.24, 32.65], [3.24, 12.85, 30.32], [3.22, 15.6, 30.42], [0.65, 14.22, 30.39], [0.66, 11.5, 30.37], [4.67, 15.64, 28.07], [4.68, 12.79, 27.8], [2.08, 11.47, 28.08], [2.1, 14.25, 28.23]], "relaxed_positions_A": [[1.28, 2.05, 6.57], [0.1, 2.78, 6.69], [2.45, 2.78, 6.69], [1.28, 0.69, 6.6], [1.28, 4.7, 7.56], [3.83, 0.89, 7.4], [3.83, 4.76, 8.37], [5.02, 6.81, 8.3], [2.64, 6.81, 8.3], [3.83, 6.14, 8.36], [1.28, 2.14, 9.4], [0.09, 1.47, 9.42], [2.47, 1.47, 9.43], [1.28, 3.52, 9.53], [1.28, 7.56, 10.23], [3.83, 3.44, 10.41], [3.83, 7.64, 11.21], [5.02, 5.58, 11.27], [2.65, 5.58, 11.27], [3.83, 6.28, 11.29], [1.28, 1.97, 12.28], [0.09, 2.66, 12.3], [2.46, 2.66, 12.3], [1.28, 0.6, 12.36], [1.28, 4.81, 13.2], [3.83, 0.7, 13.28], [3.83, 4.72, 14.12], [5.02, 6.78, 14.18], [2.64, 6.78, 14.18], [3.83, 6.08, 14.2], [1.28, 2.15, 15.18], [0.09, 1.45, 15.2], [2.46, 1.45, 15.2], [1.28, 3.52, 15.26], [1.28, 7.54, 16.1], [3.83, 3.42, 16.18], [3.83, 7.64, 17.02], [5.02, 5.57, 17.08], [2.64, 5.57, 17.08], [3.83, 6.27, 17.11], [1.28, 1.97, 18.08], [0.09, 2.66, 18.11], [2.46, 2.66, 18.11], [1.28, 0.6, 18.17], [1.28, 4.81, 19.01], [3.83, 0.7, 19.09], [3.83, 4.72, 19.92], [5.02, 6.78, 19.99], [2.64, 6.78, 19.99], [3.83, 6.08, 20.01], [1.27, 2.15, 21.01], [0.08, 1.48, 21.02], [2.45, 1.45, 21.03], [1.29, 3.52, 21.09], [1.29, 7.53, 21.92], [3.81, 3.43, 21.99], [3.88, 7.66, 22.76], [5.03, 5.54, 22.78], [2.68, 5.62, 23.05], [3.88, 6.29, 22.94], [1.2, 1.99, 23.94], [5.11, 2.67, 23.96], [2.38, 2.71, 23.96], [1.23, 0.63, 23.99], [1.21, 4.79, 24.83], [3.71, 0.69, 24.86], [4.25, 4.66, 26.13], [4.77, 6.77, 25.23], [2.59, 6.41, 26.14], [3.89, 5.99, 25.91], [1.28, 10.28, 6.57], [0.1, 11.01, 6.69], [2.45, 11.01, 6.69], [1.28, 8.93, 6.6], [1.28, 12.94, 7.56], [3.83, 9.13, 7.4], [3.83, 12.99, 8.37], [5.02, 15.04, 8.3], [2.64, 15.05, 8.3], [3.83, 14.37, 8.36], [1.28, 10.38, 9.4], [0.09, 9.7, 9.42], [2.47, 9.7, 9.43], [1.28, 11.76, 9.53], [1.28, 15.79, 10.23], [3.83, 11.67, 10.41], [3.83, 15.88, 11.21], [5.02, 13.82, 11.27], [2.65, 13.82, 11.27], [3.83, 14.52, 11.29], [1.28, 10.2, 12.28], [0.09, 10.9, 12.3], [2.46, 10.9, 12.3], [1.28, 8.83, 12.36], [1.28, 13.05, 13.2], [3.83, 8.93, 13.28], [3.83, 12.95, 14.12], [5.02, 15.02, 14.18], [2.64, 15.02, 14.18], [3.83, 14.32, 14.2], [1.28, 10.39, 15.18], [0.09, 9.69, 15.2], [2.46, 9.69, 15.2], [1.28, 11.75, 15.26], [1.28, 15.77, 16.1], [3.83, 11.66, 16.18], [3.83, 15.87, 17.02], [5.02, 13.81, 17.08], [2.64, 13.81, 17.08], [3.83, 14.5, 17.11], [1.28, 10.2, 18.08], [0.09, 10.9, 18.11], [2.46, 10.9, 18.11], [1.28, 8.83, 18.17], [1.28, 13.05, 19.01], [3.83, 8.93, 19.09], [3.83, 12.95, 19.92], [5.02, 15.02, 19.99], [2.64, 15.02, 19.99], [3.83, 14.32, 20.01], [1.28, 10.39, 21.0], [0.11, 9.67, 21.01], [2.48, 9.71, 21.03], [1.25, 11.75, 21.09], [1.28, 15.76, 21.93], [3.85, 11.66, 21.98], [3.79, 15.86, 22.78], [5.02, 13.84, 23.07], [2.67, 13.74, 22.72], [3.81, 14.5, 22.93], [1.31, 10.19, 23.95], [0.09, 10.81, 23.95], [2.47, 10.94, 23.96], [1.39, 8.82, 24.04], [1.36, 13.0, 24.84], [3.86, 8.91, 24.87], [4.18, 13.07, 25.89], [4.84, 15.36, 26.07], [2.74, 14.86, 25.17], [3.86, 14.42, 25.79], [2.48, 7.39, 39.43], [2.26, 10.14, 39.53], [4.96, 8.73, 39.47], [4.96, 6.07, 39.48], [3.91, 10.14, 37.25], [3.94, 7.39, 37.18], [1.36, 6.02, 37.22], [1.36, 8.76, 37.22], [0.28, 7.39, 34.94], [0.28, 10.14, 34.94], [2.83, 8.76, 34.94], [2.83, 6.02, 34.94], [1.73, 10.14, 32.67], [1.73, 7.39, 32.67], [4.29, 6.02, 32.67], [4.29, 8.76, 32.67], [3.2, 7.37, 30.32], [3.16, 10.13, 30.43], [0.64, 8.76, 30.42], [0.65, 5.99, 30.41], [4.62, 10.1, 28.25], [4.91, 7.42, 28.16], [2.12, 6.02, 27.99], [2.16, 8.85, 28.13], [2.48, 1.9, 39.43], [2.26, 4.65, 39.53], [4.96, 3.24, 39.47], [4.96, 0.57, 39.48], [3.91, 4.65, 37.25], [3.94, 1.9, 37.18], [1.36, 0.53, 37.22], [1.36, 3.27, 37.22], [0.28, 1.9, 34.94], [0.28, 4.65, 34.94], [2.83, 3.27, 34.94], [2.83, 0.53, 34.94], [1.73, 4.65, 32.67], [1.73, 1.9, 32.67], [4.29, 0.53, 32.67], [4.29, 3.27, 32.67], [3.2, 1.92, 30.38], [3.19, 4.65, 30.39], [0.64, 3.27, 30.42], [0.67, 0.51, 30.39], [4.63, 4.57, 28.08], [4.81, 1.83, 28.13], [2.22, 0.51, 28.14], [2.05, 3.32, 28.18], [2.48, 12.88, 39.43], [2.26, 15.63, 39.53], [4.96, 14.22, 39.47], [4.96, 11.56, 39.48], [3.91, 15.63, 37.25], [3.94, 12.88, 37.18], [1.36, 11.51, 37.22], [1.36, 14.25, 37.22], [0.28, 12.88, 34.94], [0.28, 15.63, 34.94], [2.83, 14.25, 34.94], [2.83, 11.51, 34.94], [1.73, 15.63, 32.67], [1.73, 12.88, 32.67], [4.29, 11.51, 32.67], [4.29, 14.25, 32.67], [3.22, 12.86, 30.3], [3.23, 15.62, 30.41], [0.64, 14.24, 30.4], [0.63, 11.5, 30.37], [4.69, 15.63, 28.04], [4.66, 12.78, 27.76], [2.05, 11.47, 28.1], [2.09, 14.28, 28.24]], "largest_force_eV_per_A": 0.072}, "run_times": ["structure search with the learned potential PET-MAD and D3 (212 atoms): 491 s on 16 vCPUs (AMD EPYC).", "r²SCAN+rVV10 potentials and edges of a bulk crystal in our DFT code (20 atoms): 9 s on 16 vCPUs (AMD EPYC).", "HSE06 band edges of a bulk crystal in our DFT code (20 atoms): 14 s on 16 vCPUs (AMD EPYC).", "r²SCAN+rVV10 relaxation of a slab in our DFT code, 3 runs (72 to 212 atoms): 82 to 1,223 s each on 16 vCPUs (AMD EPYC, Intel Xeon).", "r²SCAN+rVV10 single point of a slab in our DFT code, 3 runs (72 to 212 atoms): 29 to 261 s each on 16 vCPUs (AMD EPYC)."]}